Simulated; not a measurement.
{"formula": "YPdCu4", "space_group": "P-6m2", "property": "orbital make-up of the electronic states", "method": {"name": "r²SCAN, with Löwdin's projections of the states", "program": "our DFT code", "known_error": "In our tests on 61 crystals, our DFT code and VASP agreed within 0.05 eV on a centre and 1 point on a share nine times in ten, but another choice of orbitals often changes a share by 10 to 60% of itself, and typically moves a centre by 0.1 eV, or by 0.3 for an early metal's d and 0.7 for a metal's p."}, "notes": ["Our DFT code projects the states on free atoms' orbitals, made orthogonal by Löwdin's method, and our own script averages over energy, so counts and shares are approximate.", "A shell's centre is the mean energy of the middle 80% of its filled states, over all its element's atoms, and its marks are the means around their 10% and 90% points. Its count includes its share of the bonds, so a formally empty shell has one too.", "Energies are from the Fermi level, and states are counted down to −12 eV, or −17 for Y 4d. A shell may have gaps between its marks, so its centre is a mean and needn't be a level. Weight in a distant band can pull a mark far out, and the centre too.", "Densities of states are of both spins, and are converged to about 5%, except beside narrow peaks and in dips. Those at the Fermi level are averaged over about 0.1 eV, so beside a steep edge they take in its tail.", "The d shell of Y is wide enough to take in part of the neighbours' states, so its weight in the filled states and at the Fermi level can be too high."], "caution": "Some of these results are doubtful; see the notes after them.", "values": {"filled_shells": {"Y 4d": {"electrons_per_atom": 2.1, "centre_eV": -2.91, "lower_mark_eV": -5.5, "upper_mark_eV": -0.2}, "Pd 4d": {"electrons_per_atom": 9.4, "centre_eV": -3.58, "lower_mark_eV": -5.1, "upper_mark_eV": -1.8}, "Cu 3d": {"electrons_per_atom": 9.8, "centre_eV": -3.11, "lower_mark_eV": -4.4, "upper_mark_eV": -2.0}}, "states_at_the_fermi_level_per_eV_per_atom": 0.53, "mean_states_per_eV_per_atom_in_ranges_from_the_fermi_level": {"−1.5 to 0 eV": 0.36, "−0.3 to 0 eV": 0.46, "0 to 0.3 eV": 0.46, "0 to 1.5 eV": 0.49}, "shares_at_the_fermi_level_percent": {"Y 4d": 34, "Cu 3d": 19, "Pd 4d": 6, "the rest": 42}, "states_at_the_fermi_level_per_eV_per_atom_of_its_element": {"Y 4d": 1.07, "Pd 4d": 0.18, "Cu 3d": 0.15}}, "structure": {"cell": {"a": 5.023, "c": 4.17}, "sites": [["Y", "1a", 0, 0, 0], ["Pd", "1c", "1/3", "2/3", 0], ["Cu", "1e", "2/3", "1/3", 0], ["Cu", "3k", 0.5033, 0.4967, 0.5]], "relaxed_in": "r²SCAN", "starting_structure": "a guess, made by putting other elements into another crystal's structure, and relaxing or resizing it with learned potentials"}, "ground_state": {"method": "r²SCAN", "program": "our DFT code", "energy_above_hull_meV_per_atom": 28, "magnetic_order": "none"}, "notes_on_the_results": {"notes": ["Within 1.5 eV of the Fermi level the density of states, per eV and atom and averaged over about 0.1 eV, is highest (0.74) at the lower end of that range. Within 1.5 eV of the Fermi level it is lowest (0.28) at the upper end of that range.", "The rest of the states lies in shells that aren't named, such as most elements' outer s, or in no orbital, as between the atoms. At the Fermi level it is so large that the named shells are a poor description. Most metals' empty p shells aren't projected on, so their neighbours' counts and shares take in part of that weight.", "The remaining notes are on the crystal's structure and ground state.", "The crystal lies 28 meV per atom above another structure of this formula, one built by analogy with a form of TbPdCu₄, in space group F-43m."]}, "run_times": {"this_property": ["Our DFT code, r²SCAN single point with density of states (6 atoms, 576 k-points, 3,600-point k-mesh for the density of states): 42 s on 4 vCPUs (AMD EPYC)."]}}